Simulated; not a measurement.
{"formula": "Sr2Cu2PuS5", "space_group": "C2/m", "property": "orbital make-up of the electronic states", "method": {"name": "r²SCAN, with Löwdin's projections of the states", "program": "our DFT code", "known_error": "In our tests on 61 crystals, our DFT code and VASP agreed within 0.05 eV on a centre and 1 point on a share nine times in ten, but another choice of orbitals often changes a share by 10 to 60% of itself, and typically moves a centre by 0.1 eV, or by 0.3 for an early metal's d and 0.7 for a metal's p."}, "notes": ["Our DFT code projects the states on free atoms' orbitals, made orthogonal by Löwdin's method, and our own script averages over energy, so counts and shares are approximate.", "A shell's centre is the mean energy of the middle 80% of its filled states, over all its element's atoms, and its marks are the means around their 10% and 90% points. Its count includes its share of the bonds, so a formally empty shell has one too.", "Energies are from the valence-band top, and states are counted down to −12 eV, or −17 for Pu 6d and S 3p. A shell may have gaps between its marks, so its centre is a mean and needn't be a level. Weight in a distant band can pull a mark far out, and the centre too.", "In reality the 5f states of Pu are much changed by spin–orbit coupling and by correlation, which are left out, so their figures are only a rough guide.", "The shares of the highest filled and the lowest empty state are means over any states that are degenerate with them. Those within 0.3 eV can differ, since a flatter band nearby can outweigh that state.", "The rest of the states lies in shells that aren't named, such as most elements' outer s, or in no orbital, as between the atoms. Most metals' empty p shells aren't projected on, so their neighbours' counts and shares take in part of that weight.", "The empty d shell of Sr is projected on for the shares, and not for the counts.", "The d shells of Sr and Pu are wide enough to take in part of the neighbours' states, so their weight in the filled states can be too high.", "The remaining notes are on the crystal's structure and ground state.", "A partly filled 5f shell has several states in r²SCAN, and a calculation can end in one that is up to 0.1 eV per atom above the lowest, with another gap and another ranking of the magnetic orders.", "r²SCAN puts the filled 5f levels of plutonium too high and the empty ones too low, so the real gap may be much wider than r²SCAN's.", "The ground state's two gaps alone don't show whether spin–orbit coupling has inverted the bands.", "r²SCAN can choose the wrong magnetic order, or give one to a crystal that really has none."], "caution": "The crystal's structure or ground state is in some doubt; see the notes after the results.", "values": {"filled_shells": {"Cu 3d": {"electrons_per_atom": 9.7, "centre_eV": -2.19, "lower_mark_eV": -3.9, "upper_mark_eV": -0.8}, "Pu 6d": {"electrons_per_atom": 2.5, "centre_eV": null, "lower_mark_eV": null, "upper_mark_eV": -1.6}, "Pu 5f": {"electrons_per_atom": 5.1, "centre_eV": -1.6, "lower_mark_eV": -2.9, "upper_mark_eV": -0.7}, "S 3p": {"electrons_per_atom": 4.9, "centre_eV": -3.18, "lower_mark_eV": -4.8, "upper_mark_eV": -1.0}}, "shares_within_0.3_eV_of_the_valence_band_top_percent": {"S 3p": 38, "Cu 3d": 36, "Pu 5f": 19, "Sr 4d": 3, "Pu 6d": 2, "the rest": 3}, "shares_within_0.3_eV_of_the_conduction_band_bottom_percent": {"Pu 5f": 77, "S 3p": 14, "Cu 3d": 5, "Sr 4d": 2, "Pu 6d": 1, "the rest": 2}, "shares_of_the_highest_filled_state_percent": {"S 3p": 36, "Cu 3d": 32, "Pu 5f": 26, "Sr 4d": 2, "the rest": 4}, "shares_of_the_lowest_empty_state_percent": {"Pu 5f": 81, "S 3p": 11, "Cu 3d": 3, "Sr 4d": 2, "the rest": 2}, "other_spins_edge_below_the_valence_band_top_eV": 0.19, "other_spins_edge_above_the_conduction_band_bottom_eV": 1.49, "top_and_bottom_have_opposite_spins": false}, "structure": {"cell": {"a": 13.027, "b": 3.99, "c": 9.303, "beta": 116.27}, "sites": [["Sr", "4i", 0.1717, 0, 0.7009], ["Cu", "4i", 0.4399, 0, 0.6987], ["Pu", "2a", 0, 0, 0], ["S", "2d", 0, 0.5, 0.5], ["S", "4i", 0.1554, 0, 0.3082], ["S", "4i", 0.3854, 0, 0.0698]], "relaxed_in": "r²SCAN", "starting_structure": "a guess, made by putting other elements into another crystal's structure, and relaxing or resizing it with learned potentials"}, "ground_state": {"method": "r²SCAN", "program": "our DFT code", "energy_above_hull_meV_per_atom": 0, "magnetic_order": "ferromagnetic", "kind_of_order_is_decided_in_this_method": false}, "notes_on_the_results": {"notes": ["Part of Pu 6d lies far down, among the s bands, which pull its lower mark down to −13.1 eV, and can pull its centre too, which comes out at −5.43 eV, so neither is given as a value.", "The remaining notes are on the crystal's structure and ground state.", "The ground state's moments on plutonium are the spins alone, without the orbital moments that spin–orbit coupling brings. The real moments on plutonium, and their order, may be quite different, or they may vanish.", "The magnetic order is undecided, since the lowest states are too close to rank with confidence.", "The magnetic order is in doubt, since the runs that ranked the orders may have filled the orbitals differently."]}, "run_times": {"this_property": ["Our DFT code, r²SCAN single point with density of states, 2 runs (10 atoms, 10×10×10 k-mesh, 15×15×15 k-mesh for the density of states, spin-polarised): 2.6 to 7.4 min each on 16 vCPUs.", "Of these, the runs added for the analysis of the shells (methods run: r²SCAN) used 41 vCPU-minutes.", "Of these, the runs added for the analysis of the band edges (methods run: r²SCAN) used 2.0 vCPU-hours.", "A calculation may also rest on runs that weren't added for it."]}}